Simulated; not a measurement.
{"material": "C2/c Y₂MoO₆(010) on F-43m GaN(110)", "family": "junctions of semiconductors and insulators", "design": {"substrate": "GaN F-43m", "film": "Y2MoO6", "fit": 1}, "method": "One abrupt interface between two stoichiometric slabs in vacuum, at 0 K, with the film strained to the substrate. Indices are on the axes of each space group's standard setting. Each crystal was relaxed beforehand in r²SCAN+rVV10 in VASP. The learned potential PET-MAD ranked its faces and endings, and with D3 chose the arrangement, and but for magnetic metals and some other magnets set the film's thinning and inner displacements and each slab's far face, which DFT holds as they are. r²SCAN+rVV10 in our DFT code (PAW, 480 eV, dipole correction) relaxed up to 6 Å on each side of the interface, and the same atoms of each slab alone, for up to three pairs of endings. The values are those of the pair with the highest work of separation less the cost of its two cuts, which is the potential's less what the bare slabs gain in DFT. Band edges are those of the unstrained bulk crystals in HSE06, plus any spin–orbit shift from r²SCAN in VASP, lined up by the atoms' potentials in each slab's middle, and followed to the interface along any field there.", "check_against_measurements": {"summary": "The valence offsets were compared with published measurements on 103 pairs, whatever face was measured, and the conduction offsets on 40, many of them derived from measured gaps. They were 0.91 and 0.93 eV off (root mean square). Half of the valence offsets were within 0.38 eV, but 19 missed by over 1 eV, and the worst by 3.9 eV. Sorted afterwards, those with a face that is said to be made neutral by a partly filled plane, or with a warning of a field, did no better than predicting no change, and those with a gap of over 6 eV were about 1.2 eV off. The work and the dipole are unchecked. About a fifth of the library was added after this comparison: most of its magnets, ordered alloys and semimetals, every crystal of over 24 atoms, and those with Pr, Nd or a noble gas.", "properties": {"valence offset": {"bar": "missed, with a mean error in a change of 0.92 eV, against a bar of 0.35 and 1.76 for predicting no change", "least_change_taken_as_resolved": "0.95 eV"}, "conduction offset": {"bar": "missed, with a mean error in a change of 0.70 eV, against a bar of 0.35 and 1.42 for predicting no change", "least_change_taken_as_resolved": "0.95 eV"}}}, "known_limit": "Our DFT code often warns that a k-mesh, which is shifted off Γ, lacks the crystal's symmetry. For 107 bulk crystals with that warning, the HSE06 gaps were within 0.1 eV of VASP's. Its effect on the slabs is untested.", "warnings": ["Only those faces of Y₂MoO₆ that have small cells were tried, so it may have one of lower energy.", "Nothing tests how far the two crystals would react in time, or whether this interface could be grown. Other faces, endings or oxygen contents can give very different values."], "caution": "Some of these results are doubtful; see the notes after them.", "substrate": {"formula": "GaN", "space_group": "F-43m", "lattice_lengths_A": [4.497, 4.497, 4.497], "face": "(110)", "cells_in_the_ending": 1, "outer_planes_before_relaxing": "GaN, GaN at 1.6 Å", "on_the_relaxed_bare_face": "each element's outermost atom lies at a depth of 0.0 Å for N and 0.2 Å for Ga", "hse06_gap_eV": 3.0, "r2scan_rvv10_gap_without_spin_orbit_coupling_eV": 2.14, "spin_orbit_coupling_included": true, "bare_ionisation_energy_eV": 6.66, "bare_electron_affinity_eV": 3.66}, "film": {"formula": "Y2MoO6", "space_group": "C2/c", "lattice_lengths_A": [16.307, 10.98, 5.335], "face": "(010)", "cells_in_the_ending": 1, "outer_planes_before_relaxing": "O, O₃ at 0.5 Å, O₂ at 0.8 Å, Y₃ at 1.4 Å (the cut goes through a plane of O₄, and leaves it partly filled, with O)", "on_the_relaxed_bare_face": "each element's outermost atom lies at a depth of 0.0 Å for O, 0.9 Å for Y and 1.2 Å for Mo", "note": "The lattice lengths are the unstrained crystal's, and the bare levels the strained film's.", "hse06_gap_eV": 3.33, "r2scan_rvv10_gap_without_spin_orbit_coupling_eV": 2.3, "spin_orbit_coupling_included": true, "bare_ionisation_energy_eV": 7.8, "bare_electron_affinity_eV": 4.46}, "fit": "1 cell of Y₂MoO₆(010) on 6 of GaN(110), with [001] along [1-1-2], in 85.8 Å² and 288 atoms; the film is strained by +3.4% and +0.4% in the plane and −1.1% along its normal", "values": {"valence_offset_eV": -1.78, "conduction_offset_eV": -1.45, "work_of_separation_J_per_m2": 1.77, "shortest_distance_across_A": 1.86, "interface_dipole_eV": -0.65, "alignment": "staggered (type II), with the lower conduction edge in Y₂MoO₆ and the higher valence edge in GaN"}, "standard_errors": {}, "definitions": {"valence_offset_eV": "The film's valence edge less the substrate's.", "conduction_offset_eV": "The film's conduction edge less the substrate's.", "work_of_separation_J_per_m2": "The energy to part the interface into two relaxed slabs, with the film still strained.", "shortest_distance_across_A": "The shortest distance between an atom of the substrate and one of the film.", "interface_dipole_eV": "How far joining raises the film's levels against the substrate's, from where a common vacuum level puts them."}, "search": ["the learned potential PET-MAD, with D3's dispersion, relaxed 48 placings of 2 pairs of endings, and has a work of separation of 1.79 J/m² for this one", "GaN ends, before relaxing and in one cell of its face, in GaN, GaN at 1.6 Å", "Y₂MoO₆ ends, before relaxing and in one cell of its face, in O, O₃ at 0.5 Å, O₂ at 0.8 Å, Y₃ at 1.4 Å (the cut goes through a plane of O₄, and leaves it partly filled, with O)"], "other_endings": ["in the same DFT with Y₂MoO₆ ending in O₄, O₂ at 0.4 Å, Y₃ at 1.0 Å, YMo₂ at 1.3 Å, which ranks 0.16 J/m² behind: valence offset −2.04 eV, conduction offset −1.71 eV, dipole −0.81 eV and work of separation 1.57 J/m², with a bare ionisation energy of 7.90 eV for Y₂MoO₆ and O–Ga nearest across (its joined cell's furthest atom, of O, moved 1.97 Å; less sure, for a rearranged joined cell)"], "bonding": "shortest distance across 1.86 Å (O–Ga, the film's atom first); contacts within 1.17 times their covalent radii and 0.7 Å of both atoms' shortest: O–Ga 7.0 per nm² at 1.86–2.01 Å, Y–N 5.8 per nm² at 2.40–2.99 Å", "structure": {"cell_A": [[3.18, 4.497, 0.0], [-12.718, 8.993, 0.0], [0.0, 0.0, 53.76]], "symbols": "Ga N Ga N Ga N Ga N Ga N Ga N Ga N Ga N Ga N Ga N Ga N Ga N Ga N Ga N Ga N Ga N Ga N Ga N Ga N Ga N Ga N Ga N Ga N Ga N Ga N Ga N Ga N Ga N Ga N Ga N Ga N Ga N Ga N Ga N Ga N Ga N Ga N Ga N Ga N Ga N Ga N Ga N Ga N Ga N Ga N Ga N Ga N Ga N Ga N Ga N Ga N Ga N Ga N Ga N Ga N Ga N Ga N Ga N Ga N Ga N Ga N Ga N Ga N Ga N Ga N Ga N Ga N Ga N Ga N Ga N Ga N Ga N O O O O O O Y Y Y Y Mo Mo O O O O O O O O O O O O Mo Mo Y Y Y Y O O O O O O O O O O O O Y Y Y Y Mo Mo O O O O O O O O O O O O Mo Mo Y Y Y Y O O O O O O O O O O O O Y Y Y Y Mo Mo O O O O O O O O O O O O Mo Mo Y Y Y Y O O O O O O O O O O O O Y Y Y Y Mo Mo O O O O O O O O O O O O Mo Mo Y Y Y Y O O O O O O", "substrate_atoms": 144, "positions_from_the_learned_potential_A": [[-7.95, 11.46, 7.1], [-9.54, 7.86, 6.87], [-9.54, 9.01, 8.43], [-7.95, 10.11, 8.47], [-7.95, 11.25, 10.08], [-9.54, 12.38, 10.05], [-9.54, 8.99, 11.65], [-7.95, 10.12, 11.65], [-7.95, 11.24, 13.24], [-9.54, 12.37, 13.24], [-6.36, 8.99, 14.83], [-7.95, 10.12, 14.83], [-7.95, 11.24, 16.42], [-9.54, 7.87, 16.42], [-9.54, 8.99, 18.01], [-7.95, 10.12, 18.01], [-7.93, 11.25, 19.59], [-9.53, 12.38, 19.57], [-9.51, 9.04, 21.15], [-7.92, 10.14, 21.16], [-7.88, 11.32, 22.78], [-9.47, 12.42, 22.68], [-9.43, 9.26, 24.14], [-7.83, 10.2, 24.3], [-4.77, 6.96, 7.1], [-3.18, 7.86, 6.87], [-6.36, 4.51, 8.43], [-4.77, 5.61, 8.47], [-4.77, 6.75, 10.08], [-6.36, 7.88, 10.05], [-6.36, 4.5, 11.65], [-4.77, 5.62, 11.65], [-4.77, 6.74, 13.24], [-6.36, 7.87, 13.24], [-3.18, 4.5, 14.83], [-4.77, 5.62, 14.83], [-4.77, 6.74, 16.42], [-3.18, 7.87, 16.42], [-6.36, 4.5, 18.01], [-4.77, 5.62, 18.01], [-4.78, 6.72, 19.62], [-6.36, 7.84, 19.56], [-3.22, 8.95, 21.2], [-4.79, 5.56, 21.19], [-4.81, 6.63, 22.84], [-6.37, 7.74, 22.65], [-3.32, 8.92, 24.35], [-4.87, 5.48, 24.45], [-7.95, 6.96, 7.1], [-6.36, 7.86, 6.87], [-6.36, 9.01, 8.43], [-4.77, 10.11, 8.47], [-7.95, 6.75, 10.08], [-9.54, 7.88, 10.05], [-6.36, 8.99, 11.65], [-7.95, 5.62, 11.65], [-7.95, 6.74, 13.24], [-9.54, 7.87, 13.24], [-3.18, 8.99, 14.83], [-4.77, 10.12, 14.83], [-7.95, 6.74, 16.42], [-6.36, 7.87, 16.42], [-6.36, 8.99, 18.01], [-7.95, 5.62, 18.01], [-7.96, 6.73, 19.62], [-9.53, 7.88, 19.58], [-6.37, 8.96, 21.14], [-4.79, 10.09, 21.19], [-7.98, 6.7, 22.85], [-9.48, 7.93, 22.72], [-6.42, 8.96, 24.09], [-4.85, 10.05, 24.41], [-1.59, 6.96, 7.1], [-3.18, 3.36, 6.87], [-3.18, 4.51, 8.43], [-1.59, 5.61, 8.47], [-1.59, 6.75, 10.08], [-3.18, 7.88, 10.05], [-3.18, 4.5, 11.65], [-1.59, 5.62, 11.65], [-1.59, 6.74, 13.24], [-3.18, 7.87, 13.24], [-0.0, 4.5, 14.83], [-1.59, 5.62, 14.83], [-1.59, 6.74, 16.42], [-3.18, 3.37, 16.42], [-3.18, 4.5, 18.01], [-1.59, 5.62, 18.01], [-1.6, 6.74, 19.61], [-3.2, 7.85, 19.58], [-3.18, 4.47, 21.19], [-1.6, 5.62, 21.2], [-1.62, 6.76, 22.83], [-3.24, 7.79, 22.76], [-3.19, 4.58, 24.31], [-1.62, 5.68, 24.45], [1.59, 2.47, 7.1], [-9.54, 12.35, 6.87], [0.0, 0.02, 8.43], [-11.13, 10.11, 8.47], [1.59, 2.26, 10.08], [0.0, 3.38, 10.05], [0.0, 0.0, 11.65], [-11.13, 10.12, 11.65], [1.59, 2.25, 13.24], [0.0, 3.37, 13.24], [-9.54, 8.99, 14.83], [-11.13, 10.12, 14.83], [1.59, 2.25, 16.42], [-9.54, 12.37, 16.42], [0.0, 0.0, 18.01], [-11.13, 10.12, 18.01], [1.6, 2.27, 19.59], [-0.0, 3.37, 19.58], [0.03, 0.05, 21.12], [-11.1, 10.17, 21.17], [1.64, 2.36, 22.78], [-0.04, 3.36, 22.73], [0.13, 0.22, 24.1], [-11.04, 10.27, 24.34], [-1.59, 2.47, 7.1], [0.0, 3.36, 6.87], [0.0, 4.51, 8.43], [1.59, 5.61, 8.47], [-1.59, 2.26, 10.08], [-3.18, 3.38, 10.05], [-0.0, 4.5, 11.65], [-1.59, 1.12, 11.65], [-1.59, 2.25, 13.24], [-3.18, 3.37, 13.24], [3.18, 4.5, 14.83], [1.59, 5.62, 14.83], [-1.59, 2.25, 16.42], [-0.0, 3.37, 16.42], [-0.0, 4.5, 18.01], [-1.59, 1.12, 18.01], [-1.59, 2.25, 19.6], [-3.18, 3.37, 19.59], [-0.01, 4.5, 21.16], [1.58, 5.62, 21.18], [-1.6, 2.21, 22.85], [-3.18, 3.35, 22.8], [-0.06, 4.61, 24.2], [1.6, 5.46, 24.37], [-5.05, 9.96, 46.89], [-5.09, 4.64, 46.73], [1.62, 5.54, 46.72], [-10.3, 10.99, 46.79], [-1.2, 5.18, 46.52], [-7.52, 11.59, 46.62], [-3.74, 8.75, 45.8], [-3.38, 4.71, 45.65], [-8.49, 7.21, 45.92], [0.5, 1.51, 45.46], [0.29, 5.38, 45.58], [-8.96, 11.17, 45.67], [-3.26, 2.55, 44.86], [-8.47, 9.52, 45.06], [0.27, 3.72, 44.78], [-8.94, 12.82, 44.8], [-3.77, 6.67, 44.65], [-7.24, 6.02, 44.41], [-1.18, 1.24, 44.12], [-10.49, 10.85, 44.14], [-5.15, 4.09, 43.97], [-5.86, 8.5, 44.01], [-1.93, 5.16, 43.78], [-9.49, 7.11, 43.9], [-2.08, 6.9, 43.21], [-5.82, 10.01, 43.1], [-5.49, 6.26, 43.13], [-1.51, 2.99, 42.83], [-9.64, 9.28, 42.84], [2.35, 3.86, 42.83], [-0.63, 6.83, 42.18], [-7.35, 9.96, 42.15], [-3.41, 7.02, 42.03], [-4.5, 9.86, 41.9], [0.35, 3.54, 41.83], [-11.51, 8.74, 41.86], [-9.92, 11.01, 41.41], [-1.21, 1.29, 41.41], [-6.12, 7.58, 41.32], [-5.01, 4.73, 41.31], [-8.92, 7.75, 41.07], [-2.21, 4.54, 41.08], [0.8, 1.66, 40.44], [-8.08, 11.56, 40.37], [0.13, 5.24, 40.37], [-3.97, 8.4, 40.14], [-7.42, 7.71, 40.09], [-3.71, 4.59, 40.09], [-7.64, 9.38, 39.38], [-3.49, 2.91, 39.38], [-7.58, 6.14, 39.21], [-3.54, 6.16, 39.21], [-11.85, 8.81, 39.05], [0.72, 3.5, 39.05], [-5.63, 7.99, 38.76], [-5.49, 4.31, 38.76], [-9.91, 10.66, 38.59], [-1.22, 1.65, 38.59], [-9.85, 7.41, 38.42], [-1.28, 4.89, 38.42], [-10.07, 9.08, 37.72], [-1.06, 3.22, 37.71], [2.39, 3.9, 37.67], [-6.23, 9.74, 37.44], [-1.72, 7.06, 37.44], [-5.56, 6.16, 37.36], [-8.57, 9.04, 36.73], [-2.56, 3.26, 36.73], [-11.37, 9.23, 36.49], [0.24, 3.08, 36.49], [-7.57, 5.78, 36.39], [-3.56, 6.52, 36.39], [-5.15, 4.27, 35.98], [-5.98, 8.03, 35.98], [1.83, 5.33, 35.89], [-9.78, 11.48, 35.88], [-0.97, 5.5, 35.64], [-6.98, 11.29, 35.65], [-3.97, 8.4, 35.01], [-3.31, 4.81, 34.94], [-7.82, 7.49, 34.94], [0.8, 1.66, 34.71], [0.53, 5.47, 34.66], [-8.48, 11.33, 34.66], [-2.87, 2.64, 33.95], [-8.26, 9.66, 33.95], [0.37, 3.89, 33.78], [-11.49, 8.41, 33.78], [-3.9, 6.56, 33.62], [-7.22, 5.75, 33.62], [-0.86, 1.25, 33.33], [-10.26, 11.06, 33.33], [-5.14, 3.91, 33.16], [-5.99, 8.39, 33.16], [-1.9, 5.16, 32.99], [-9.23, 7.14, 32.99], [-2.12, 6.83, 32.29], [-5.83, 9.96, 32.28], [-5.56, 6.15, 32.24], [-1.46, 2.99, 32.01], [-9.67, 9.31, 32.01], [2.39, 3.91, 31.93], [-0.63, 6.79, 31.3], [-7.33, 10.0, 31.3], [-3.42, 6.98, 31.06], [-4.53, 9.82, 31.06], [0.39, 3.48, 30.95], [-11.52, 8.74, 30.98], [-9.97, 10.95, 30.52], [-1.27, 1.25, 30.52], [-6.09, 7.59, 30.42], [-4.9, 4.81, 30.34], [-8.84, 7.77, 30.2], [-2.19, 4.57, 30.22], [0.73, 1.55, 29.63], [-8.07, 11.48, 29.66], [0.01, 5.22, 29.56], [-3.76, 8.56, 29.29], [-7.35, 7.87, 29.18], [-3.61, 4.75, 29.09], [-7.73, 9.47, 28.44], [-3.29, 2.94, 28.47], [-7.38, 6.39, 28.11], [-3.48, 6.46, 28.37], [-9.14, 13.01, 28.24], [0.11, 3.25, 28.25], [-5.47, 8.42, 28.05], [-5.14, 4.49, 27.8], [-10.59, 10.41, 27.47], [-1.69, 1.31, 27.48], [-10.08, 7.39, 27.84], [-1.74, 4.85, 27.65], [-10.84, 8.73, 26.84], [-1.52, 3.08, 27.03], [1.79, 3.59, 26.78], [-6.06, 10.09, 26.61], [-1.71, 6.94, 26.65], [-5.27, 6.65, 26.56], [-9.53, 8.22, 25.73], [-2.94, 3.34, 25.83], [-9.04, 12.68, 25.71], [-0.25, 3.39, 25.75], [-3.49, 7.75, 25.82], [-6.53, 8.13, 25.73]], "relaxed_positions_A": [[-7.95, 11.46, 7.1], [-9.54, 7.86, 6.87], [-9.54, 9.01, 8.43], [-7.95, 10.11, 8.47], [-7.95, 11.25, 10.08], [-9.54, 12.38, 10.05], [-9.54, 8.99, 11.65], [-7.95, 10.12, 11.65], [-7.95, 11.24, 13.24], [-9.54, 12.37, 13.24], [-6.36, 8.99, 14.83], [-7.95, 10.12, 14.83], [-7.95, 11.24, 16.42], [-9.54, 7.87, 16.42], [-9.54, 8.99, 18.01], [-7.95, 10.12, 18.01], [-7.93, 11.26, 19.59], [-9.52, 12.38, 19.58], [-9.5, 9.04, 21.15], [-7.91, 10.15, 21.18], [-7.86, 11.33, 22.79], [-9.46, 12.44, 22.7], [-9.41, 9.29, 24.16], [-7.81, 10.22, 24.34], [-4.77, 6.96, 7.1], [-3.18, 7.86, 6.87], [-6.36, 4.51, 8.43], [-4.77, 5.61, 8.47], [-4.77, 6.75, 10.08], [-6.36, 7.88, 10.05], [-6.36, 4.5, 11.65], [-4.77, 5.62, 11.65], [-4.77, 6.74, 13.24], [-6.36, 7.87, 13.24], [-3.18, 4.5, 14.83], [-4.77, 5.62, 14.83], [-4.77, 6.74, 16.42], [-3.18, 7.87, 16.42], [-6.36, 4.5, 18.01], [-4.77, 5.62, 18.01], [-4.78, 6.72, 19.61], [-6.36, 7.84, 19.57], [-3.22, 8.95, 21.19], [-4.78, 5.55, 21.2], [-4.81, 6.63, 22.82], [-6.37, 7.75, 22.65], [-3.33, 8.93, 24.34], [-4.87, 5.48, 24.46], [-7.95, 6.96, 7.1], [-6.36, 7.86, 6.87], [-6.36, 9.01, 8.43], [-4.77, 10.11, 8.47], [-7.95, 6.75, 10.08], [-9.54, 7.88, 10.05], [-6.36, 8.99, 11.65], [-7.95, 5.62, 11.65], [-7.95, 6.74, 13.24], [-9.54, 7.87, 13.24], [-3.18, 8.99, 14.83], [-4.77, 10.12, 14.83], [-7.95, 6.74, 16.42], [-6.36, 7.87, 16.42], [-6.36, 8.99, 18.01], [-7.95, 5.62, 18.01], [-7.95, 6.73, 19.61], [-9.53, 7.88, 19.59], [-6.37, 8.97, 21.13], [-4.79, 10.09, 21.2], [-7.98, 6.7, 22.85], [-9.48, 7.95, 22.75], [-6.42, 8.96, 24.06], [-4.85, 10.07, 24.42], [-1.59, 6.96, 7.1], [-3.18, 3.36, 6.87], [-3.18, 4.51, 8.43], [-1.59, 5.61, 8.47], [-1.59, 6.75, 10.08], [-3.18, 7.88, 10.05], [-3.18, 4.5, 11.65], [-1.59, 5.62, 11.65], [-1.59, 6.74, 13.24], [-3.18, 7.87, 13.24], [0.0, 4.5, 14.83], [-1.59, 5.62, 14.83], [-1.59, 6.74, 16.42], [-3.18, 3.37, 16.42], [-3.18, 4.5, 18.01], [-1.59, 5.62, 18.01], [-1.6, 6.74, 19.6], [-3.19, 7.85, 19.59], [-3.18, 4.47, 21.18], [-1.6, 5.62, 21.21], [-1.62, 6.76, 22.82], [-3.25, 7.79, 22.77], [-3.19, 4.6, 24.29], [-1.62, 5.68, 24.46], [1.59, 2.47, 7.1], [-9.54, 12.35, 6.87], [0.0, 0.02, 8.43], [-11.13, 10.11, 8.47], [1.59, 2.26, 10.08], [0.0, 3.38, 10.05], [0.0, 0.0, 11.65], [-11.13, 10.12, 11.65], [1.59, 2.25, 13.24], [0.0, 3.37, 13.24], [-9.54, 8.99, 14.83], [-11.13, 10.12, 14.83], [1.59, 2.25, 16.42], [-9.54, 12.37, 16.42], [0.0, 0.0, 18.01], [-11.13, 10.12, 18.01], [1.61, 2.27, 19.58], [-0.0, 3.37, 19.58], [0.03, 0.05, 21.13], [-11.1, 10.18, 21.19], [1.65, 2.37, 22.78], [-0.04, 3.36, 22.74], [0.14, 0.25, 24.1], [-11.03, 10.31, 24.4], [-1.59, 2.47, 7.1], [0.0, 3.36, 6.87], [0.0, 4.51, 8.43], [1.59, 5.61, 8.47], [-1.59, 2.26, 10.08], [-3.18, 3.38, 10.05], [0.0, 4.5, 11.65], [-1.59, 1.12, 11.65], [-1.59, 2.25, 13.24], [-3.18, 3.37, 13.24], [3.18, 4.5, 14.83], [1.59, 5.62, 14.83], [-1.59, 2.25, 16.42], [0.0, 3.37, 16.42], [0.0, 4.5, 18.01], [-1.59, 1.12, 18.01], [-1.59, 2.25, 19.6], [-3.18, 3.36, 19.6], [-0.01, 4.5, 21.15], [1.58, 5.63, 21.19], [-1.6, 2.21, 22.85], [-3.18, 3.35, 22.81], [-0.06, 4.63, 24.17], [1.6, 5.48, 24.42], [-5.06, 9.94, 46.84], [-5.1, 4.62, 46.68], [1.61, 5.52, 46.67], [-10.31, 10.97, 46.74], [-1.2, 5.16, 46.47], [-7.52, 11.58, 46.57], [-3.74, 8.73, 45.75], [-3.38, 4.69, 45.6], [-8.5, 7.19, 45.87], [0.49, 1.49, 45.41], [0.29, 5.36, 45.53], [-8.96, 11.16, 45.62], [-3.27, 2.53, 44.81], [-8.48, 9.5, 45.01], [0.26, 3.7, 44.73], [-8.95, 12.8, 44.75], [-3.78, 6.66, 44.6], [-7.25, 6.0, 44.36], [-1.19, 1.22, 44.07], [-10.5, 10.83, 44.09], [-5.16, 4.07, 43.92], [-5.86, 8.49, 43.96], [-1.93, 5.14, 43.73], [-9.5, 7.09, 43.84], [-2.09, 6.88, 43.16], [-5.83, 9.99, 43.04], [-5.5, 6.25, 43.08], [-1.52, 2.98, 42.78], [-9.65, 9.27, 42.78], [2.34, 3.85, 42.78], [-0.63, 6.82, 42.12], [-7.36, 9.95, 42.1], [-3.42, 7.0, 41.98], [-4.51, 9.84, 41.84], [0.35, 3.52, 41.78], [-11.52, 8.72, 41.81], [-9.93, 11.0, 41.36], [-1.22, 1.27, 41.36], [-6.13, 7.56, 41.26], [-5.01, 4.71, 41.26], [-8.93, 7.74, 41.02], [-2.22, 4.53, 41.02], [0.79, 1.64, 40.39], [-8.08, 11.54, 40.32], [0.12, 5.23, 40.32], [-3.98, 8.38, 40.09], [-7.42, 7.7, 40.04], [-3.72, 4.57, 40.04], [-7.65, 9.37, 39.33], [-3.5, 2.9, 39.33], [-7.59, 6.13, 39.16], [-3.55, 6.14, 39.16], [-11.86, 8.79, 39.0], [0.72, 3.48, 39.0], [-5.64, 7.98, 38.71], [-5.5, 4.3, 38.71], [-9.92, 10.64, 38.54], [-1.23, 1.63, 38.54], [-9.86, 7.39, 38.37], [-1.29, 4.87, 38.37], [-10.08, 9.07, 37.66], [-1.06, 3.2, 37.66], [2.38, 3.89, 37.62], [-6.24, 9.72, 37.38], [-1.73, 7.05, 37.39], [-5.57, 6.14, 37.31], [-8.58, 9.02, 36.68], [-2.57, 3.24, 36.68], [-11.38, 9.21, 36.44], [0.23, 3.06, 36.44], [-7.58, 5.77, 36.34], [-3.57, 6.5, 36.34], [-5.16, 4.25, 35.93], [-5.99, 8.02, 35.93], [1.82, 5.31, 35.83], [-9.78, 11.46, 35.83], [-0.98, 5.49, 35.59], [-6.99, 11.27, 35.59], [-3.98, 8.39, 34.96], [-3.32, 4.8, 34.89], [-7.83, 7.48, 34.89], [0.79, 1.64, 34.66], [0.52, 5.45, 34.61], [-8.49, 11.32, 34.61], [-2.88, 2.62, 33.9], [-8.27, 9.64, 33.9], [0.36, 3.88, 33.73], [-11.5, 8.39, 33.73], [-3.91, 6.54, 33.57], [-7.23, 5.73, 33.57], [-0.87, 1.23, 33.28], [-10.27, 11.04, 33.28], [-5.15, 3.89, 33.11], [-6.0, 8.37, 33.11], [-1.91, 5.14, 32.94], [-9.24, 7.12, 32.94], [-2.13, 6.82, 32.23], [-5.83, 9.95, 32.23], [-5.57, 6.14, 32.19], [-1.47, 2.98, 31.96], [-9.68, 9.29, 31.96], [2.38, 3.89, 31.88], [-0.63, 6.77, 31.25], [-7.34, 9.98, 31.25], [-3.43, 6.96, 31.01], [-4.54, 9.81, 31.01], [0.39, 3.46, 30.92], [-11.53, 8.73, 30.95], [-9.99, 10.94, 30.49], [-1.28, 1.23, 30.49], [-6.11, 7.56, 30.42], [-4.9, 4.8, 30.31], [-8.84, 7.77, 30.16], [-2.2, 4.54, 30.2], [0.72, 1.53, 29.57], [-8.09, 11.48, 29.61], [0.01, 5.19, 29.49], [-3.76, 8.57, 29.21], [-7.34, 7.86, 29.15], [-3.62, 4.73, 29.05], [-7.76, 9.47, 28.43], [-3.31, 2.92, 28.46], [-7.38, 6.38, 28.08], [-3.47, 6.45, 28.34], [-9.15, 13.02, 28.21], [0.11, 3.23, 28.21], [-5.52, 8.42, 28.06], [-5.13, 4.49, 27.77], [-10.58, 10.4, 27.47], [-1.7, 1.29, 27.46], [-10.11, 7.39, 27.82], [-1.73, 4.83, 27.63], [-10.84, 8.72, 26.81], [-1.53, 3.04, 26.97], [1.79, 3.54, 26.69], [-6.08, 10.13, 26.54], [-1.73, 6.91, 26.6], [-5.3, 6.65, 26.52], [-9.5, 8.2, 25.74], [-2.95, 3.34, 25.83], [-9.01, 12.65, 25.69], [-0.26, 3.35, 25.71], [-3.5, 7.77, 25.84], [-6.54, 8.14, 25.72]], "largest_force_eV_per_A": 0.058}, "notes_on_the_results": {"warnings": ["Y₂MoO₆'s bare levels, and so the dipole, are those of its partly filled plane, and may be far from a real surface's. So may the line-up, where the crystals hardly bond.", "The joined cell has rearranged, moving an atom of O in Y₂MoO₆ by 1.3 Å, and another search could end elsewhere."]}, "run_times": ["structure search with the learned potential PET-MAD and D3 (288 atoms): 1,292 s on 16 vCPUs (AMD EPYC).", "r²SCAN+rVV10 potentials and edges of a bulk crystal in our DFT code, 2 runs (2 to 36 atoms): 6 to 29 s each on 16 vCPUs (AMD EPYC, Intel Xeon).", "HSE06 band edges of a bulk crystal in our DFT code (2 atoms): 4 s on 16 vCPUs (AMD EPYC).", "HSE06 band edges of a bulk crystal in our DFT code (36 atoms): 14 s on 60 vCPUs (AMD EPYC).", "r²SCAN+rVV10 relaxation of a slab in our DFT code, 2 runs (288 atoms): 1,042 to 1,582 s each on 60 vCPUs (Intel Xeon).", "r²SCAN+rVV10 single point of a slab in our DFT code, 2 runs (288 atoms): 352 to 401 s each on 60 vCPUs (Intel Xeon).", "r²SCAN+rVV10 relaxation of a slab in our DFT code, 3 runs (144 atoms): 279 to 328 s each on 16 vCPUs (Intel Xeon).", "r²SCAN+rVV10 single point of a slab in our DFT code, 3 runs (144 atoms): 124 to 148 s each on 16 vCPUs (Intel Xeon)."]}